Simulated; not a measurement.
{"material": "Fm-3m Ni(100) on Pnma Sr₃SiO(010)", "family": "metals on semiconductors and insulators", "design": {"substrate": "Sr3SiO", "film": "Ni", "fit": 1}, "method": "One abrupt interface between two stoichiometric slabs in vacuum, at 0 K, with the film strained to the substrate. Indices are on the axes of each space group's standard setting. Each crystal was relaxed beforehand in r²SCAN+rVV10 in VASP. The learned potential PET-MAD ranked its faces and endings, and with D3 chose the arrangement, and but for magnetic metals and some other magnets set the film's thinning and inner displacements and each slab's far face, which DFT holds as they are. r²SCAN+rVV10 in our DFT code (PAW, 480 eV, dipole correction) relaxed up to 6 Å on each side of the interface, and the same atoms of each slab alone, for up to three pairs of endings. The values are those of the pair with the highest work of separation less the cost of its two cuts, which is the potential's less what the bare slabs gain in DFT. Band edges are those of the unstrained bulk crystals in HSE06, plus any spin–orbit shift from r²SCAN in VASP, lined up by the atoms' potentials in each slab's middle, and followed to the interface along any field there.", "check_against_measurements": {"summary": "The barriers were compared with published measurements on 249 pairs, whatever face was measured and with a pair's two barriers related by its measured gap, and were 0.45 eV off for electrons and 0.53 for holes (root mean square), with the largest misses on wide gaps. Their differences between two substrates under one metal beat predicting none, though for electrons only narrowly without the gaps of over 5 eV, but those between two metals on one substrate didn't: they were 0.44 eV off against 0.38, though 70% of those measured at 0.2 eV or more had the right sign. The works were compared with those of 62 pairs, mostly from liquid drops on ceramics or glass and then raised by 28% (the median by which the solid metals' calculated surface energies exceed their liquids' measured surface tensions), and were 0.76 J/m² too high on average, most of all on nitrides, SiC and diamond, and their differences were worse than predicting none (1.04 against 0.54 J/m²). The dipole is unchecked. Where two metals' barriers were calculated to differ by 0.65 eV or more, the measured difference was typically a third of that, so a ranking of metals is the calculation's, and may not hold in real contacts. The 25 electron barriers that were calculated at 0.6 eV or less, with 1.5 eV or more for holes, were 0.5 eV too low on average. About a fifth of the library was added after this comparison: most of its magnets, ordered alloys and semimetals, every crystal of over 24 atoms, and those with Pr, Nd or a noble gas. Eleven electron barriers with those metals, seven of them Cr's, were then 0.77 eV off, or 0.43 without Cr on BN, which was 2.2 eV too low. Three more were stopped unfinished.", "properties": {"electron barrier": {"bar": "missed, with an error in a change of substrate of 0.63 eV, against a bar of 0.40 and 1.31 for predicting no change", "least_change_taken_as_resolved": "0.65 eV"}, "hole barrier": {"bar": "missed, with an error in a change of substrate of 0.80 eV, against a bar of 0.40 and 1.71 for predicting no change", "least_change_taken_as_resolved": "0.8 eV"}}, "failed": {"a barrier's change between two metals on one substrate": "an error of 0.44 eV, against a bar of 0.40 and 0.38 for predicting no change", "work of separation": "an error in a change of 1.04 J/m², against a bar of 0.45 and 0.54 for predicting no change"}}, "known_limit": "Against measurements of liquid metals on crystals with a gap, this method's works of separation did worse than predicting no change. They are those of ideal, clean faces, and can be many times the measured ones, above all on diamond, SiC and nitrides.", "warnings": ["Nothing tests how far the two crystals would react in time, or whether this interface could be grown. Other faces, endings or oxygen contents can give very different values."], "caution": "Some of these results are doubtful; see the notes after them.", "substrate": {"formula": "Sr3SiO", "space_group": "Pnma", "lattice_lengths_A": [7.107, 10.057, 7.12], "face": "(010)", "cells_in_the_ending": 1, "outer_planes_before_relaxing": "Sr₂O, Sr₂Si₂ at 2.5 Å (the cut goes through a plane of Sr₄O₂, and leaves it partly filled, with Sr₂O)", "on_the_relaxed_bare_face": "each element's outermost atom lies at a depth of 0.0 Å for O, 0.2 Å for Sr and 2.4 Å for Si", "hse06_gap_eV": 0.68, "r2scan_rvv10_gap_without_spin_orbit_coupling_eV": 0.47, "spin_orbit_coupling_included": true, "bare_ionisation_energy_eV": 2.27, "bare_electron_affinity_eV": 1.59}, "film": {"formula": "Ni", "space_group": "Fm-3m", "lattice_lengths_A": [3.469, 3.469, 3.469], "face": "(100)", "cells_in_the_ending": 1, "outer_planes_before_relaxing": "Ni, Ni at 1.7 Å", "note": "The lattice lengths are the unstrained crystal's, and the bare levels the strained film's.", "bare_work_function_eV": 4.98}, "fit": "8 cells of Ni(100) on 1 of Sr₃SiO(010), with [010] along [100], in 50.6 Å² and 106 atoms; the film is strained by +2.6% and +2.4% in the plane and −2.8% along its normal", "values": {"electron_barrier_eV": 0.97, "hole_barrier_eV": -0.28, "work_of_separation_J_per_m2": 1.6, "shortest_distance_across_A": 2.0, "interface_dipole_eV": 2.42}, "standard_errors": {"electron_barrier_eV": 0.28, "hole_barrier_eV": 0.28, "interface_dipole_eV": 0.28}, "definitions": {"electron_barrier_eV": "The substrate's conduction edge less the Fermi level.", "hole_barrier_eV": "The Fermi level less the substrate's valence edge.", "work_of_separation_J_per_m2": "The energy to part the interface into two relaxed slabs, with the film still strained.", "shortest_distance_across_A": "The shortest distance between an atom of the substrate and one of the film.", "interface_dipole_eV": "How far joining raises the film's levels against the substrate's, from where a common vacuum level puts them.", "standard_errors": "Rough allowances for tied endings, a field in a slab, charge in r²SCAN's bands or a semimetal's gap on the k-mesh. They aren't statistical, and leave out the method's own error."}, "search": ["the learned potential PET-MAD, with D3's dispersion, relaxed 32 placings, and has a work of separation of 1.60 J/m² for this one", "Sr₃SiO ends, before relaxing and in one cell of its face, in Sr₂O, Sr₂Si₂ at 2.5 Å (the cut goes through a plane of Sr₄O₂, and leaves it partly filled, with Sr₂O)", "in the search, ferromagnetic Ni kept its bulk's structure throughout"], "other_endings": [], "bonding": "shortest distance across 2.00 Å (Ni–O, the film's atom first); contacts within 1.17 times their covalent radii and 0.7 Å of both atoms' shortest: Ni–O 4.0 per nm² at 2.00–2.01 Å, Ni–Sr 15.8 per nm² at 2.95–3.51 Å", "structure": {"cell_A": [[7.107, 0.0, 0.0], [0.0, 7.12, 0.0], [0.0, 0.0, 50.4]], "symbols": "O Sr Sr Sr Sr Si Si Sr Sr O O Sr Sr Sr Sr Si Si Sr Sr O O Sr Sr Sr Sr Si Si Sr Sr O O Sr Sr Sr Sr Si Si Sr Sr O O Sr Sr Sr Sr Si Si Sr Sr O Ni Ni Ni Ni Ni Ni Ni Ni Ni Ni Ni Ni Ni Ni Ni Ni Ni Ni Ni Ni Ni Ni Ni Ni Ni Ni Ni Ni Ni Ni Ni Ni Ni Ni Ni Ni Ni Ni Ni Ni Ni Ni Ni Ni Ni Ni Ni Ni Ni Ni Ni Ni Ni Ni Ni Ni", "substrate_atoms": 50, "positions_from_the_learned_potential_A": [[3.63, 3.91, 6.76], [2.03, 5.37, 7.01], [5.49, 5.0, 6.96], [7.01, 0.6, 9.07], [3.47, 2.8, 8.8], [3.83, 6.9, 9.1], [0.22, 3.66, 9.14], [5.52, 5.11, 11.23], [1.99, 5.5, 11.21], [0.02, 0.05, 11.54], [3.57, 3.51, 11.61], [1.6, 1.99, 11.89], [5.12, 1.58, 11.89], [0.04, 6.72, 14.09], [3.6, 3.96, 14.09], [3.44, 0.02, 14.09], [6.99, 3.54, 14.09], [5.15, 1.6, 16.31], [1.6, 1.96, 16.31], [3.55, 3.56, 16.6], [0.0, 0.0, 16.6], [1.95, 5.52, 16.89], [5.51, 5.16, 16.89], [7.06, 0.4, 19.11], [3.51, 3.16, 19.11], [3.67, 7.1, 19.11], [0.12, 3.58, 19.11], [5.51, 5.16, 21.34], [1.95, 5.52, 21.34], [0.0, 0.0, 21.63], [3.55, 3.56, 21.63], [1.6, 1.96, 21.92], [5.15, 1.6, 21.92], [0.04, 6.72, 24.14], [3.6, 3.96, 24.14], [3.44, 0.02, 24.14], [6.99, 3.54, 24.14], [5.16, 1.63, 26.41], [1.76, 1.84, 26.63], [3.58, 3.54, 26.45], [7.07, 7.1, 26.73], [1.91, 5.35, 27.01], [5.46, 5.06, 27.02], [6.68, 0.54, 29.26], [2.65, 1.88, 30.94], [3.7, 6.95, 28.95], [0.28, 3.49, 29.0], [5.36, 4.61, 31.01], [1.87, 5.37, 31.03], [3.34, 3.88, 32.07], [2.27, 3.16, 43.64], [2.27, 1.38, 41.95], [2.27, 3.16, 40.27], [2.27, 1.38, 38.58], [2.27, 3.16, 36.9], [2.27, 1.38, 35.21], [2.27, 3.16, 33.52], [5.83, 3.16, 43.64], [5.83, 1.38, 41.95], [5.83, 3.16, 40.27], [5.83, 1.38, 38.58], [5.83, 3.16, 36.9], [5.83, 1.38, 35.21], [5.83, 3.16, 33.52], [0.5, 1.38, 43.64], [0.5, 6.72, 41.95], [0.5, 1.38, 40.27], [0.5, 6.72, 38.58], [0.5, 1.38, 36.9], [0.5, 6.72, 35.21], [0.5, 1.38, 33.52], [2.27, 6.72, 43.64], [2.27, 4.94, 41.95], [2.27, 6.72, 40.27], [2.27, 4.94, 38.58], [2.27, 6.72, 36.9], [2.27, 4.94, 35.21], [2.27, 6.72, 33.52], [4.05, 1.38, 43.64], [4.05, 6.72, 41.95], [4.05, 1.38, 40.27], [4.05, 6.72, 38.58], [4.05, 1.38, 36.9], [4.05, 6.72, 35.21], [4.05, 1.38, 33.52], [5.83, 6.72, 43.64], [5.83, 4.94, 41.95], [5.83, 6.72, 40.27], [5.83, 4.94, 38.58], [5.83, 6.72, 36.9], [5.83, 4.94, 35.21], [5.83, 6.72, 33.52], [0.5, 4.94, 43.64], [0.5, 3.16, 41.95], [0.5, 4.94, 40.27], [0.5, 3.16, 38.58], [0.5, 4.94, 36.9], [0.5, 3.16, 35.21], [0.5, 4.94, 33.52], [4.05, 4.94, 43.64], [4.05, 3.16, 41.95], [4.05, 4.94, 40.27], [4.05, 3.16, 38.58], [4.05, 4.94, 36.9], [4.05, 3.16, 35.21], [4.05, 4.94, 33.52]], "relaxed_positions_A": [[3.63, 3.91, 6.76], [2.03, 5.37, 7.01], [5.49, 5.0, 6.96], [7.01, 0.6, 9.07], [3.47, 2.8, 8.8], [3.83, 6.9, 9.1], [0.22, 3.66, 9.14], [5.52, 5.11, 11.23], [1.99, 5.5, 11.21], [0.02, 0.05, 11.54], [3.57, 3.51, 11.61], [1.6, 1.99, 11.89], [5.12, 1.58, 11.89], [0.04, 6.72, 14.09], [3.6, 3.96, 14.09], [3.44, 0.02, 14.09], [6.99, 3.54, 14.09], [5.15, 1.6, 16.31], [1.6, 1.96, 16.31], [3.55, 3.56, 16.6], [0.0, 0.0, 16.6], [1.95, 5.52, 16.89], [5.51, 5.16, 16.89], [7.06, 0.4, 19.11], [3.51, 3.16, 19.11], [3.67, 7.1, 19.11], [0.12, 3.58, 19.11], [5.51, 5.16, 21.34], [1.95, 5.52, 21.34], [0.0, 0.0, 21.63], [3.55, 3.56, 21.63], [1.6, 1.96, 21.92], [5.15, 1.6, 21.92], [0.04, 6.72, 24.14], [3.6, 3.96, 24.14], [3.44, 0.02, 24.14], [6.99, 3.54, 24.14], [5.19, 1.67, 26.41], [1.78, 1.83, 26.61], [3.56, 3.55, 26.44], [7.07, 7.1, 26.73], [1.88, 5.33, 26.96], [5.42, 5.09, 26.98], [6.71, 0.49, 29.23], [2.65, 1.88, 30.94], [3.68, 6.96, 28.92], [0.28, 3.48, 28.97], [5.39, 4.57, 31.02], [1.86, 5.38, 31.06], [3.35, 3.88, 31.98], [2.27, 3.16, 43.63], [2.27, 1.38, 41.95], [2.27, 3.16, 40.26], [2.27, 1.38, 38.57], [2.27, 3.17, 36.89], [2.28, 1.42, 35.2], [2.25, 3.17, 33.5], [5.83, 3.16, 43.63], [5.83, 1.38, 41.95], [5.83, 3.16, 40.26], [5.83, 1.38, 38.57], [5.82, 3.16, 36.9], [5.85, 1.36, 35.21], [5.87, 3.14, 33.65], [0.5, 1.38, 43.63], [0.5, 6.72, 41.95], [0.5, 1.38, 40.26], [0.5, 6.72, 38.57], [0.5, 1.38, 36.89], [0.48, 6.74, 35.2], [0.51, 1.38, 33.52], [2.27, 6.72, 43.63], [2.27, 4.94, 41.95], [2.27, 6.72, 40.26], [2.27, 4.94, 38.57], [2.27, 6.73, 36.89], [2.26, 4.96, 35.2], [2.26, 6.78, 33.63], [4.05, 1.38, 43.63], [4.05, 6.72, 41.95], [4.05, 1.38, 40.26], [4.05, 6.72, 38.57], [4.05, 1.39, 36.9], [4.05, 6.7, 35.2], [4.08, 1.34, 33.63], [5.83, 6.72, 43.63], [5.83, 4.94, 41.95], [5.83, 6.72, 40.26], [5.83, 4.94, 38.57], [5.83, 6.72, 36.89], [5.79, 4.94, 35.2], [5.83, 6.71, 33.52], [0.5, 4.94, 43.63], [0.5, 3.16, 41.95], [0.5, 4.94, 40.26], [0.5, 3.16, 38.57], [0.49, 4.95, 36.89], [0.53, 3.16, 35.2], [0.44, 4.95, 33.63], [4.05, 4.94, 43.63], [4.05, 3.16, 41.95], [4.05, 4.94, 40.26], [4.05, 3.16, 38.57], [4.05, 4.94, 36.89], [4.06, 3.15, 35.19], [4.04, 4.97, 33.52]], "largest_force_eV_per_A": 0.065}, "notes_on_the_results": {"warnings": ["Alone, the slab of Sr₃SiO has states deep in its gap, as a face that isn't fully reconstructed does. Its bare levels, the dipole and the work may therefore be far from a real surface's, and so may the line-up where the crystals hardly bond.", "The Fermi level has reached r²SCAN's own valence band, whose carriers hold it back, so the barriers are less sure. The edges are read just behind the relaxed atoms.", "A negative barrier's size isn't reliable, since the edges were corrected after the charge had settled, and the k-mesh misses the band's extremum. It means that there is little or no barrier, and that the other is about the gap.", "The joined cell has rearranged, moving an atom of Sr in Sr₃SiO by 2.3 Å, and another search could end elsewhere.", "The crystals have begun to react or mix, and the values include that. These atoms have lost at least half of their shortest bonds to their own crystal, and are bonded to the other: 1 Sr of Sr₃SiO (from O to Ni)."]}, "run_times": ["structure search with the learned potential PET-MAD and D3 (106 atoms): 204 s on 16 vCPUs (AMD EPYC).", "r²SCAN+rVV10 potentials and edges of a bulk crystal in our DFT code (20 atoms): 8 s on 16 vCPUs (AMD EPYC).", "HSE06 band edges of a bulk crystal in our DFT code (20 atoms): 11 s on 60 vCPUs (AMD EPYC).", "r²SCAN+rVV10 relaxation of a slab in our DFT code, 3 runs (50 to 106 atoms): 43 to 1,227 s each on 16 vCPUs (AMD EPYC, Intel Xeon).", "r²SCAN+rVV10 single point of a slab in our DFT code (106 atoms): 791 s on 60 vCPUs (Intel Xeon).", "r²SCAN+rVV10 single point of a slab in our DFT code, 2 runs (50 to 56 atoms): 77 s each on 16 vCPUs (AMD EPYC, Intel Xeon)."]}